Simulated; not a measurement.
{"property": "the segregation of a surface solute to a step, and its effect on the step's energy", "crystal": "fcc Cu", "terrace": "(111)", "step": "the A step (close-packed, with a square microfacet)", "guest": "Pd", "series": ["Solutes at the A step (close-packed, with a square microfacet) on Cu(111), by the guest", "Pd as a solute at steps, by the surface and its step"], "method": "Plane-wave PAW DFT in VASP 6.6.1, in r²SCAN+rVV10, PBEsol and RPBE, with the datasets Cu and Pd (made for PBE), a cutoff of 400 eV and 0.3 eV of first-order Methfessel–Paxton smearing, from which the energies are extrapolated to none. In rVV10, b is 11.95. PBEsol relaxed the atoms, keeping their symmetry, until no force passed 0.019 eV/Å, with rough real-space projectors and 8 k-points in the whole zone. Each method's energy is a single point on that structure, stretched to the method's own bulk lattice, on 40 k-points in PBEsol and as dense a mesh in the others. The runs have no spin. There is no spin–orbit, zero-point or thermal term. No reconstruction was tried, though some real faces and edges have one. The slab is a (557) vicinal face of 84 atoms, about 5 layers thick with its lowest 42 atoms held, whose terraces are 12.4 Å wide. It has one guest in each 7.6 Å along the steps. The k-mesh is about 1.4 times as dense each way as our usual one. All sites share that cell and k-mesh, and the single points have a dipole correction.", "definitions": "The guest took the place of one Cu atom in the top layer: in the terrace's middle, in the step's edge, or in its foot, which is the lower terrace's first bare row. It was also added against the step, where the next row would begin, and in each sort of hollow in the terrace's middle. Those slabs have one more Cu atom, which is counted at the bulk metal's energy, as if it came from a kink. Deeper sites, kinks and pairs of guests weren't tried, and any of them may lie lower. The binding is the lowest energy in the terrace's middle less the lowest at the step, so a positive one means that the guest gathers at steps. The ratio of occupancies is the Boltzmann factor of that alone, for dilute guests in equilibrium. The change in the step's energy is for moving one guest from the terraces to each 7.6 Å of step. Distances are PBEsol's, with the edge and the terrace's plane taken at the unrelaxed sites, and neighbours' coordinates are along the step, across it towards the lower terrace, and up from the terrace. A change in the work function is from the clean slab's, is converged only to about 0.04 eV, and is left out where a run's density hadn't settled enough for that.", "known_errors": "This method missed our check against 30 observations of whether a guest gathers at steps, which asked it to beat always guessing steps. The sign of r²SCAN+rVV10's binding was right in 27 of the 29 that it was run on, and PBEsol's and RPBE's in 28 of 30, exactly as many as by that guess. Every wrong sign was that of a binding within about 0.06 eV of zero, and r²SCAN+rVV10's for Fe in Pt compared unlike magnetic states. The test is weak: only two of the observed guests stay on terraces, several were seen as rows and not as single atoms, and it doesn't test the binding's size. Those counts are for our usual k-mesh. On a denser one, r²SCAN+rVV10's binding of S on Cu(100) goes from just under zero to 0.02 eV, which makes that sign wrong too. The cell's size is the largest numerical error that we found. In PBEsol tests of guests on Cu, Mo and Ru, terraces about 1.5 times as wide moved the binding by 0.01 to 0.12 eV, which is 5 to 40% of those over 0.1 eV. From five to seven layers, that of Cu in Mo ranged from 0.30 to 0.35 eV. From five to eight, that of In in Cu fell from 0.13 to 0.09 eV, though on a denser k-mesh only from 0.11 to 0.10. Denser meshes moved four guests' bindings by at most 0.02 eV (17%), but that of S on a thinner slab of Cu(100) from 0.03 to 0.06 eV. For 40 guests on Cu and Ag that we chose for their sensitivity to the mesh, one 1.4 times as dense each way as our usual one moved the bindings by a median of 0.03 eV and by at most 0.05 eV, and those over 0.1 eV by 4 to 30%. On Al, a mesh 1.7 times as dense each way as our usual one moved them by up to 0.05 eV, which took that of Ag from 0.25 to 0.20 eV (20%). Relaxing in each method moved those of In and O on Cu, which have no spin, by under 0.01 eV (5%). In r²SCAN+rVV10 it lowered that of Mo in Cu, whose moment differs between methods, by 0.03 eV (19%). Randomly moved starts found no lower site in four cases.", "binding_to_the_step_eV": {"r²SCAN+rVV10": 0.02, "PBEsol": 0.02, "RPBE": 0.0}, "agreement": "Its sign is too close to tell in at least one method, which is within 0.05 eV of zero.", "energies_relative_to_that_in_the_terrace_eV": {"in the edge": {"r²SCAN+rVV10": 0.05, "PBEsol": 0.08, "RPBE": 0.05}, "in the foot": {"r²SCAN+rVV10": -0.02, "PBEsol": -0.02, "RPBE": 0.0}, "added against the step": {"r²SCAN+rVV10": 0.43, "PBEsol": 0.5, "RPBE": 0.36}, "added on the terrace": {"r²SCAN+rVV10": 1.32, "PBEsol": 1.4, "RPBE": 1.04}}, "lowest_at_the_step": {"r²SCAN+rVV10": "in the foot", "PBEsol": "in the foot", "RPBE": "in the foot"}, "check_of_the_k_mesh": "On the relaxations' mesh, which is about 2.1 times as coarse each way, PBEsol's binding changes by +21 meV (92%), and its energies relative to the terrace by up to 57 meV.", "log10_of_the_ratio_of_the_best_step_site's_occupancy_to_the_best_terrace_site's": {"25 °C": {"r²SCAN+rVV10": 0.3, "PBEsol": 0.4, "RPBE": 0.0}, "200 °C": {"r²SCAN+rVV10": 0.2, "PBEsol": 0.2, "RPBE": 0.0}, "400 °C": {"r²SCAN+rVV10": 0.1, "PBEsol": 0.2, "RPBE": 0.0}}, "change_in_the_step's_energy_at_this_coverage_meV_per_ang": {"r²SCAN+rVV10": -2, "PBEsol": -3, "RPBE": 0}, "clean_step_energy_from_thicker_slabs_meV_per_ang": {"r²SCAN+rVV10": 132, "PBEsol": 125, "RPBE": 91}, "sites": [{"site": 1, "place": "in the terrace", "nearest_atoms": "6 Cu of the terrace at 2.55 Å and 3 Cu beneath the surface at 2.58 Å", "above_the_terrace's_plane_ang": 0.05, "energy_relative_to_that_in_the_terrace_eV": {"r²SCAN+rVV10": 0.0, "PBEsol": 0.0, "RPBE": 0.0}, "neighbours_from_the_guest_ang": ["Cu -1.28 2.20 -0.08", "Cu 1.28 2.20 -0.08", "Cu -1.28 -2.20 -0.06", "Cu 1.28 -2.20 -0.06", "Cu 2.55 0.00 -0.07", "Cu -2.55 0.00 -0.07", "Cu -1.27 -0.74 -2.12", "Cu 1.27 -0.74 -2.12", "Cu 0.00 1.46 -2.13"]}, {"site": 2, "place": "in the edge", "nearest_atoms": "2 Cu beneath the surface at 2.54 Å, 1 Cu of the foot at 2.55 Å, 2 Cu of the edge at 2.56 Å and 2 Cu of the terrace at 2.56 Å", "beyond_the_edge_ang": -0.02, "above_the_edge_ang": -0.02, "energy_relative_to_that_in_the_terrace_eV": {"r²SCAN+rVV10": 0.05, "PBEsol": 0.08, "RPBE": 0.05}, "neighbours_from_the_guest_ang": ["Cu 1.26 -0.68 -2.09", "Cu -1.26 -0.68 -2.09", "Cu 0.00 1.54 -2.04", "Cu 2.55 -0.09 -0.09", "Cu -2.55 -0.09 -0.09", "Cu 1.27 -2.22 -0.03", "Cu -1.27 -2.22 -0.03"]}, {"site": 3, "place": "in the foot", "nearest_atoms": "1 Cu of the edge at 2.53 Å, 2 Cu of the terrace at 2.54 Å, 2 Cu of the foot at 2.56 Å and 5 Cu beneath the surface at 2.59 to 2.65 Å", "beyond_the_edge_ang": 1.52, "above_the_edge_ang": -1.94, "energy_relative_to_that_in_the_terrace_eV": {"r²SCAN+rVV10": -0.02, "PBEsol": -0.02, "RPBE": 0.0}, "neighbours_from_the_guest_ang": ["Cu 0.00 -1.70 1.87", "Cu 1.28 2.19 -0.14", "Cu -1.28 2.19 -0.14", "Cu 2.56 -0.01 -0.10", "Cu -2.56 -0.01 -0.10", "Cu 1.27 -2.25 -0.17", "Cu -1.27 -2.25 -0.17", "Cu 0.00 1.40 -2.19", "Cu 1.26 -0.78 -2.19", "Cu -1.26 -0.78 -2.19"]}, {"site": 4, "place": "added against the step", "nearest_atoms": "2 Cu of the foot at 2.48 Å, 2 Cu of the edge at 2.52 Å and 1 Cu of the terrace at 2.56 Å", "beyond_the_edge_ang": 2.1, "above_the_edge_ang": -0.05, "energy_relative_to_that_in_the_terrace_eV": {"r²SCAN+rVV10": 0.43, "PBEsol": 0.5, "RPBE": 0.36}, "change_in_the_work_function_eV": {"PBEsol": -0.05}, "neighbours_from_the_guest_ang": ["Cu 1.30 -0.61 -2.03", "Cu -1.30 -0.61 -2.03", "Cu 1.28 -2.17 -0.04", "Cu -1.28 -2.17 -0.04", "Cu 0.00 1.58 -2.01"]}, {"site": 5, "place": "added on the terrace, in an fcc hollow", "nearest_atoms": "3 Cu of the terrace at 2.43 Å", "above_the_terrace's_plane_ang": 1.85, "energy_relative_to_that_in_the_terrace_eV": {"r²SCAN+rVV10": 1.32, "PBEsol": 1.4, "RPBE": 1.04}, "change_in_the_work_function_eV": {"PBEsol": -0.21}, "neighbours_from_the_guest_ang": ["Cu -1.31 -0.74 -1.90", "Cu 1.31 -0.74 -1.90", "Cu 0.00 1.50 -1.91"]}, {"site": 6, "place": "added on the terrace, in an hcp hollow", "nearest_atoms": "3 Cu of the terrace at 2.43 to 2.44 Å", "above_the_terrace's_plane_ang": 1.87, "energy_above_this_place's_lowest_in_the_relaxations_eV": {"PBEsol": 0.07}}], "clean_slab_in_PBEsol": {"work_function_eV": 4.78, "atom_of_the_terrace": {"neighbours_within_3.0_ang": 9, "filled_d_states'_centre_relative_to_the_Fermi_level_eV": -2.59}, "atom_of_the_foot": {"neighbours_within_3.0_ang": 10, "filled_d_states'_centre_relative_to_the_Fermi_level_eV": -2.65}, "atom_of_the_edge": {"neighbours_within_3.0_ang": 7, "filled_d_states'_centre_relative_to_the_Fermi_level_eV": -2.41}}, "bulk_lattices_ang": {"r²SCAN+rVV10": {"a": 3.571}, "PBEsol": {"a": 3.57}, "RPBE": {"a": 3.677}}, "run_times": ["r²SCAN+rVV10 fit of a bulk lattice, in VASP (1 atoms): 269 s on 16 vCPUs (AMD EPYC).", "PBEsol fit of a bulk lattice, in VASP (1 atoms): 50 s on 16 vCPUs (AMD EPYC).", "RPBE fit of a bulk lattice, in VASP (1 atoms): 55 s on 16 vCPUs (AMD EPYC).", "PBEsol relaxation of a slab, in VASP (28 atoms): 550 s on 16 vCPUs (AMD EPYC).", "PBEsol relaxation of a slab, in VASP, 6 runs (84 to 85 atoms): 616 to 1,335 s each on 32 vCPUs (AMD EPYC, Intel Xeon).", "PBEsol single point of a slab, in VASP, 7 runs (84 to 85 atoms): 1,109 to 3,162 s each on 32 vCPUs (AMD EPYC, Intel Xeon).", "r²SCAN+rVV10 single point of a slab, in VASP, 5 runs (84 to 85 atoms): 2,614 to 5,783 s each on 32 vCPUs (AMD EPYC).", "RPBE single point of a slab, in VASP, 5 runs (84 to 85 atoms): 1,269 to 2,505 s each on 32 vCPUs (AMD EPYC, Intel Xeon)."]}